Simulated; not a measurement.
{"title": "Ordered monolayers of R–COOH (R = octadecyl) on bare GaN(10-10)", "method": "Plane-wave PAW DFT in VASP 6.6.1, at 0 K with no vibrations. rev-vdW-DF2 relaxed the structures, and r²SCAN+rVV10, optB88-vdW and BEEF-vdW are single points on those. The three vdW-DFs use VASP's recommended PAW datasets at 500 eV, and r²SCAN+rVV10 harder ones at 600 eV. The single points have real-space projectors, a dipole correction and on a metal a finer mesh of k-points than the relaxations. Smearing is Gaussian, of 0.15 eV on a metal and otherwise 0.03, and energies are extrapolated to none. At each density, rigid molecules with extended chains were packed from random starts, the learned potential PET-MAD-S with D3 relaxed and varied the best of those, and DFT relaxed the lowest few. The free molecule is the lowest of up to four conformers, with its chain extended. A second search on the potential began from the lowest arrangements of the heads and their protons that it had found with ethyl tails.", "known_errors": "This kind of calculation missed our marks against measured monolayers, each of which was compared at its measured density, or else at the one with the lowest energy per molecule. For 33 layers the change of work function was off by 0.5 to 0.6 eV (69 to 87%, by the functional), mostly too negative, which is about as poor as guessing one value. Only 8 of those were measured from a clean face, and there rev-vdW-DF2 was off by 0.4 eV (56%). The tilts of 22 were off by 23° (109%), mostly too large. The thicknesses of 13 were off by 18%, and the densities of 18 by 19%, both mostly too small. The energies are unchecked. A second, harder search of 55 random layers found a packing over 0.1 eV lower for 3 of them, by up to 0.3 eV (16%). It moved their changes of work function, which depend strongly on the packing, by about 0.14 eV (12%) on average, and by up to 1.6 eV. Finer k-points moved 16 layers' energies by at most 0.02 eV (0.3% on average). The layer is a perfect crystal with at most three molecules in its cell, on a flat face. So small a cell can space the heads unevenly, which overstates a layer's crowding. A real layer has disordered chains, domains and pinholes, and may rebuild the face, as thiolates do on Cu, Ag and Au by binding adatoms. The search started from the stated form of the head, with acidic protons free to move, so another form may be lower. No barrier to forming the layer, or to its falling apart, was calculated. The energies leave out the entropy that a gas loses on binding, and any solvent, so they don't by themselves say which density forms. ", "face": {"name": "bare GaN(10-10)", "made": "The slab was cut from the bulk crystal, with 4 bilayers and a bare, relaxed back. The lowest 2 are held. It keeps the lattice constants of r²SCAN+rVV10, and was relaxed again in each layer's own cell."}, "molecule": {"formula": "C₁₉H₃₈O₂", "smiles": "OC(=O)CCCCCCCCCCCCCCCCCC", "R": "octadecyl"}, "equation": "R–COOH → RCOO* + H*", "notation": "* marks what is on the face, and a negative energy is downhill from the clean face and the gas. The H* is on one of the face's anions. A tilt is from the face's normal, and the thickness runs from the clean face's highest atom to each molecule's highest, both other than H, and is averaged over the cell's molecules. The change of work function is that of the vacuum level over the face, against that under the slab. It leaves out band bending.", "layers": [{"molecules_per_nm²": 4.06, "area_per_molecule_Å²": 24.7, "molecules_in_the_cell": 2, "k_points": "2×3", "energy_of_the_equation_per_molecule_eV": {"rev-vdW-DF2": -4.48, "r²SCAN+rVV10": -4.76, "optB88-vdW": -5.23, "BEEF-vdW": -4.07}, "energy_per_area_in_rev-vdW-DF2_eV_per_nm²": -18.2, "change_of_work_function_eV": {"rev-vdW-DF2": -1.02, "r²SCAN+rVV10": -0.98, "optB88-vdW": -1.01, "BEEF-vdW": -0.88}, "tilt_of_each_tail_degrees": [45, 43], "thickness_Å": 19.2, "gauche_bonds_within_the_cell's_tails": 0, "each_molecule's_bonds_to_the_face_Å": ["O–Ga 1.91", "O–Ga 1.96, O–Ga 1.99"], "packings_relaxed_with_the_potential": 479, "DFT's_other_packings_above_it_eV_per_molecule": [0.02, 0.07]}, {"molecules_per_nm²": 3.04, "area_per_molecule_Å²": 32.9, "molecules_in_the_cell": 1, "k_points": "3×3", "energy_of_the_equation_per_molecule_eV": {"rev-vdW-DF2": -4.8, "r²SCAN+rVV10": -5.08, "optB88-vdW": -5.53, "BEEF-vdW": -4.35}, "energy_per_area_in_rev-vdW-DF2_eV_per_nm²": -14.6, "change_of_work_function_eV": {"rev-vdW-DF2": -1.29, "r²SCAN+rVV10": -1.26, "optB88-vdW": -1.28, "BEEF-vdW": -1.19}, "tilt_of_each_tail_degrees": [57], "thickness_Å": 14.7, "gauche_bonds_within_the_cell's_tails": 0, "each_molecule's_bonds_to_the_face_Å": ["O–Ga 1.98, O–Ga 1.99"], "packings_relaxed_with_the_potential": 239, "DFT's_other_packings_above_it_eV_per_molecule": [0.05, 0.08]}, {"molecules_per_nm²": 2.43, "area_per_molecule_Å²": 41.1, "molecules_in_the_cell": 2, "k_points": "2×2", "energy_of_the_equation_per_molecule_eV": {"rev-vdW-DF2": -4.73, "r²SCAN+rVV10": -5.03, "optB88-vdW": -5.45, "BEEF-vdW": -4.28}, "energy_per_area_in_rev-vdW-DF2_eV_per_nm²": -11.5, "change_of_work_function_eV": {"rev-vdW-DF2": -1.09, "r²SCAN+rVV10": -1.07, "optB88-vdW": -1.08, "BEEF-vdW": -1.01}, "tilt_of_each_tail_degrees": [65, 65], "thickness_Å": 12.2, "gauche_bonds_within_the_cell's_tails": 0, "each_molecule's_bonds_to_the_face_Å": ["O–Ga 1.94, O–Ga 2.08", "O–Ga 1.94, O–Ga 2.04"], "packings_relaxed_with_the_potential": 479, "DFT's_other_packings_above_it_eV_per_molecule": [0.04, 0.08]}], "between_the_densities": {"molecules_per_nm²_with_the_lowest_energy_per_molecule": {"rev-vdW-DF2": 3.04, "r²SCAN+rVV10": 3.04, "optB88-vdW": 3.04, "BEEF-vdW": 3.04}, "one_density_is_within_0.05_eV_of_the_lowest_in_every_method": true, "energy_of_each_added_molecule_eV": {"from 2.43 to 3.04 per nm²": {"rev-vdW-DF2": -5.1, "r²SCAN+rVV10": -5.3, "optB88-vdW": -5.9, "BEEF-vdW": -4.6}, "from 3.04 to 4.06 per nm²": {"rev-vdW-DF2": -3.5, "r²SCAN+rVV10": -3.8, "optB88-vdW": -4.3, "BEEF-vdW": -3.3}}, "note": "An added molecule's energy is a small difference between two layers, which magnifies their errors several times."}, "structure_of_one_layer": {"molecules_per_nm²": 4.06, "cell_Å": [[8.376, 4.547, 0.0], [-2.469, 4.547, 0.0], [0.0, 0.0, 54.0]], "atoms_Å": ["Ga 4.11 2.42 1.25 held", "N 3.26 3.99 1.00 held", "Ga 4.36 5.29 1.80 held", "N 3.43 7.00 1.88 held", "Ga 5.57 3.05 3.78 held", "N 4.65 4.75 3.73 held", "Ga 5.75 6.06 4.62 held", "N 4.81 7.78 4.65 held", "Ga 4.51 8.35 6.51", "N 6.04 5.51 6.49", "Ga -1.23 2.28 7.39", "N -2.18 3.99 7.42", "Ga -2.41 4.58 9.29", "N -0.92 1.71 9.22", "Ga 0.08 3.11 10.14", "N -0.79 4.75 10.22", "Ga 6.90 3.93 1.25 held", "N 6.05 5.51 1.00 held", "Ga -1.23 2.26 1.80 held", "N -2.16 3.97 1.88 held", "Ga -0.01 0.02 3.78 held", "N -0.94 1.72 3.73 held", "Ga 0.16 3.03 4.62 held", "N -0.77 4.75 4.65 held", "Ga -1.07 5.31 6.52", "N 0.47 2.48 6.49", "Ga 1.55 3.80 7.44", "N 0.63 5.52 7.45", "Ga 0.25 6.04 9.34", "N 1.85 3.23 9.31", "Ga 2.95 4.55 10.19", "N 2.02 6.25 10.17", "Ga 1.32 0.90 1.25 held", "N 0.46 2.48 1.00 held", "Ga 1.56 3.78 1.80 held", "N 0.64 5.49 1.88 held", "Ga 2.78 1.54 3.78 held", "N 1.86 3.24 3.73 held", "Ga 2.95 4.55 4.62 held", "N 2.02 6.26 4.65 held", "Ga 1.71 6.82 6.52", "N 3.25 4.00 6.51", "Ga 4.35 5.31 7.43", "N 3.42 7.02 7.45", "Ga 3.11 7.58 9.28", "N 4.67 4.75 9.32", "Ga 5.79 6.09 10.16", "N 4.83 7.76 10.17", "O 3.72 5.91 12.67", "C 3.35 4.75 12.90", "O 3.13 3.85 11.95", "C 3.00 4.28 14.30", "C 3.16 2.79 14.61", "C 2.47 2.45 15.93", "C 2.65 1.01 16.43", "C 1.84 0.73 17.70", "C 2.02 -0.69 18.25", "C 1.19 -0.93 19.51", "C 1.32 -2.35 20.08", "C 0.48 -2.57 21.34", "C 0.60 -3.99 21.91", "C -0.25 -4.20 23.16", "C -0.15 -5.61 23.74", "C -1.00 -5.81 25.00", "C -0.90 -7.22 25.58", "C -1.75 -7.42 26.84", "C -1.66 -8.83 27.42", "C -2.51 -9.03 28.67", "C -2.41 -10.44 29.25", "H 1.94 4.55 14.41", "H 3.56 4.90 15.02", "H 4.24 2.53 14.66", "H 2.73 2.19 13.79", "H 1.38 2.65 15.82", "H 2.82 3.14 16.72", "H 2.35 0.30 15.64", "H 3.72 0.82 16.63", "H 0.77 0.91 17.50", "H 2.13 1.46 18.48", "H 3.09 -0.87 18.47", "H 1.74 -1.42 17.48", "H 1.48 -0.20 20.29", "H 0.12 -0.73 19.30", "H 1.03 -3.08 19.31", "H 2.39 -2.55 20.31", "H 0.78 -1.84 22.11", "H -0.58 -2.35 21.11", "H 1.66 -4.20 22.14", "H 0.30 -4.72 21.14", "H 0.05 -3.47 23.94", "H -1.31 -3.97 22.93", "H 0.91 -5.84 23.97", "H -0.46 -6.35 22.97", "H -0.69 -5.08 25.77", "H -2.06 -5.58 24.77", "H 0.15 -7.46 25.81", "H -1.22 -7.96 24.81", "H -1.44 -6.68 27.61", "H -2.81 -7.18 26.61", "H -1.98 -9.56 26.65", "H -0.61 -9.07 27.65", "H -2.21 -8.29 29.44", "H -3.57 -8.80 28.44", "H -3.03 -10.57 30.14", "H -1.37 -10.68 29.53", "H -2.72 -11.19 28.50", "O 0.05 2.35 11.99", "C -0.70 1.42 12.41", "O -1.84 1.07 11.90", "C -0.24 0.60 13.60", "C -1.31 0.39 14.68", "C -1.00 -0.84 15.54", "C -1.94 -0.99 16.74", "C -1.75 -2.31 17.47", "C -2.66 -2.49 18.69", "C -2.54 -3.88 19.31", "C -3.42 -4.08 20.54", "C -3.31 -5.49 21.12", "C -4.16 -5.71 22.37", "C -4.04 -7.13 22.94", "C -4.88 -7.36 24.19", "C -4.76 -8.78 24.75", "C -5.59 -9.01 26.01", "C -5.46 -10.44 26.56", "C -6.26 -10.67 27.84", "C -6.16 -12.11 28.35", "C -6.96 -12.34 29.64", "H 0.67 1.06 14.00", "H 0.05 -0.38 13.16", "H -2.29 0.25 14.20", "H -1.38 1.29 15.31", "H 0.05 -0.79 15.90", "H -1.07 -1.74 14.90", "H -1.79 -0.14 17.44", "H -2.99 -0.91 16.39", "H -0.69 -2.41 17.79", "H -1.93 -3.14 16.77", "H -3.71 -2.30 18.39", "H -2.42 -1.71 19.45", "H -2.80 -4.64 18.55", "H -1.49 -4.07 19.58", "H -3.14 -3.34 21.32", "H -4.48 -3.87 20.29", "H -3.60 -6.23 20.35", "H -2.25 -5.71 21.36", "H -5.22 -5.50 22.14", "H -3.87 -4.98 23.15", "H -4.34 -7.86 22.16", "H -2.98 -7.35 23.16", "H -5.94 -7.14 23.97", "H -4.58 -6.63 24.97", "H -5.06 -9.50 23.97", "H -3.69 -8.99 24.96", "H -6.65 -8.79 25.80", "H -5.28 -8.29 26.79", "H -5.80 -11.15 25.78", "H -4.39 -10.67 26.74", "H -5.91 -9.98 28.62", "H -7.32 -10.42 27.66", "H -6.52 -12.80 27.56", "H -5.10 -12.37 28.52", "H -6.89 -13.39 29.98", "H -8.03 -12.11 29.49", "H -6.59 -11.70 30.45", "H 1.89 6.56 11.14", "H 4.65 8.03 11.15"]}, "run_times": ["rev-vdW-DF2 relaxation of a molecule in VASP, with the learned potential PET-MAD-S choosing the steps, 2 runs (59 atoms): 527 to 528 s each on 32 vCPUs (AMD EPYC).", "single points of a molecule in VASP, in rev-vdW-DF2, optB88-vdW, BEEF-vdW (59 atoms): 360 s on 32 vCPUs (Intel Xeon).", "single points of a molecule in VASP, in r²SCAN+rVV10 (59 atoms): 431 s on 32 vCPUs (AMD EPYC).", "search over packings with the learned potential PET-MAD-S and D3, 12 runs (70 to 198 atoms): 667 to 1,996 s each on 32 vCPUs (AMD EPYC, Intel Xeon).", "rev-vdW-DF2 relaxation in VASP, with the learned potential PET-MAD-S choosing the steps, 12 runs (80 to 198 atoms): 399 to 2,383 s each on 32 vCPUs (AMD EPYC, Intel Xeon).", "rev-vdW-DF2 relaxation in VASP, with the learned potential PET-MAD-S choosing the steps, 6 runs (32 to 48 atoms): 364 to 851 s each on 16 vCPUs (AMD EPYC, Intel Xeon).", "single points in VASP, in rev-vdW-DF2, optB88-vdW, BEEF-vdW, 4 runs (80 to 198 atoms): 770 to 3,656 s each on 32 vCPUs (AMD EPYC, Intel Xeon).", "single points in VASP, in r²SCAN+rVV10, 6 runs (32 to 198 atoms): 1,212 to 7,967 s each on 32 vCPUs (AMD EPYC).", "single points in VASP, in rev-vdW-DF2, with spin, 3 runs (91 to 198 atoms): 527 to 1,435 s each on 32 vCPUs (AMD EPYC).", "single points in VASP, in rev-vdW-DF2, optB88-vdW, BEEF-vdW, 2 runs (32 to 48 atoms): 1,112 to 1,169 s each on 16 vCPUs (AMD EPYC).", "search over packings with the learned potential PET-MAD-S and D3, 6 runs (43 to 91 atoms): 148 to 431 s each on 16 vCPUs (AMD EPYC, Intel Xeon)."]}